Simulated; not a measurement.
{"formula": "Cs2NaCmCl6", "space_group": "Fm-3m", "property": "orbital make-up of the electronic states", "method": {"name": "r²SCAN+rVV10, with Löwdin's projections of the states", "program": "our DFT code", "known_error": "In our tests on 61 crystals, our DFT code and VASP agreed within 0.05 eV on a centre and 1 point on a share nine times in ten, but another choice of orbitals often changes a share by 10 to 60% of itself, and typically moves a centre by 0.1 eV, or by 0.3 for an early metal's d and 0.7 for a metal's p."}, "notes": ["Our DFT code projects the states on free atoms' orbitals, made orthogonal by Löwdin's method, and our own script averages over energy, so counts and shares are approximate.", "A shell's centre is the mean energy of the middle 80% of its filled states, over all its element's atoms, and its marks are the means around their 10% and 90% points. Its count includes its share of the bonds, so a formally empty shell has one too.", "Energies are from the valence-band top, and states are counted down to −12 eV, or −17 for Cs 5p, Cm 6d and Cl 3p. A shell may have gaps between its marks, so its centre is a mean and needn't be a level. Weight in a distant band can pull a mark far out, and the centre too.", "In reality the 5f states of Cm are much changed by spin–orbit coupling and by correlation, which are left out, so their figures are only a rough guide.", "The shares of the highest filled and the lowest empty state are means over any states that are degenerate with them. Those within 0.3 eV can differ, since a flatter band nearby can outweigh that state.", "The rest of the states lies in shells that aren't named, such as most elements' outer s, or in no orbital, as between the atoms. Most metals' empty p shells aren't projected on, so their neighbours' counts and shares take in part of that weight.", "The empty d shell of Cs isn't projected on, so the other atoms' shares take in part of that weight.", "The d shell of Cm is wide enough to take in part of the neighbours' states, so its weight in the filled states can be too high.", "These states are calculated without spin–orbit coupling, which would split Cs 5p.", "The remaining notes are on the crystal's structure and ground state.", "Nearly all the compounds of Cm from which the hull is built are copies of like elements' compounds, so a missing competing phase is likelier than usual.", "The gap of a halide in r²SCAN+rVV10 is typically 25 to 35% too narrow, by our tests.", "With spin–orbit coupling a gap in r²SCAN+rVV10 is usually too narrow, so it needn't be nearer the real one than the gap without.", "r²SCAN+rVV10 can choose the wrong magnetic order, or give one to a crystal that really has none."], "caution": "The crystal's structure or ground state is in some doubt; see the notes after the results.", "values": {"filled_shells": {"Cs 5p": {"electrons_per_atom": 6.0, "centre_eV": -6.4, "lower_mark_eV": -6.5, "upper_mark_eV": -6.3}, "Cm 6d": {"electrons_per_atom": 1.8, "centre_eV": null, "lower_mark_eV": null, "upper_mark_eV": -1.6}, "Cm 5f": {"electrons_per_atom": 7.1, "centre_eV": -1.06, "lower_mark_eV": -1.9, "upper_mark_eV": -0.2}, "Cl 3p": {"electrons_per_atom": 5.6, "centre_eV": -1.49, "lower_mark_eV": -2.5, "upper_mark_eV": -0.6}}, "shares_within_0.3_eV_of_the_valence_band_top_percent": {"Cl 3p": 54, "Cm 5f": 45, "the rest": 1}, "shares_within_0.3_eV_of_the_conduction_band_bottom_percent": {"Cm 5f": 97, "Cl 3p": 1, "the rest": 2}, "shares_of_the_highest_filled_state_percent": {"Cl 3p": 60, "Cm 5f": 39, "the rest": 1}, "shares_of_the_lowest_empty_state_percent": {"Cm 5f": 98, "the rest": 2}, "other_spins_edge_below_the_valence_band_top_eV": 0.54, "other_spins_edge_above_the_conduction_band_bottom_eV": 1.04, "top_and_bottom_have_opposite_spins": true}, "structure": {"cell": {"a": 10.753}, "sites": [["Cs", "8c", 0.25, 0.25, 0.25], ["Na", "4a", 0, 0, 0], ["Cm", "4b", 0.5, 0.5, 0.5], ["Cl", "24e", 0.2507, 0, 0]], "relaxed_in": "r²SCAN+rVV10", "starting_structure": "a guess, made by putting other elements into another crystal's structure, with its cell estimated from like compounds, by learned potentials and a fit to DFT's volumes"}, "ground_state": {"method": "r²SCAN+rVV10", "program": "our DFT code", "energy_above_hull_meV_per_atom": 0, "magnetic_order": "ferromagnetic", "kind_of_order_is_decided_in_this_method": false}, "notes_on_the_results": {"notes": ["Part of Cm 6d lies far down, among the s bands, which pull its lower mark down to −13.7 eV, and can pull its centre too, which comes out at −4.22 eV, so neither is given as a value.", "The highest energy at which Cs 5p holds most of the states is −6.32 eV, and the next band begins 2.90 eV above that.", "The remaining notes are on the crystal's structure and ground state.", "The magnetic order is undecided, since the lowest states are too close to rank with confidence. The spins lie 7.6 Å or more apart and hardly couple, so they would be paramagnetic at all but the lowest temperatures."]}, "run_times": {"this_property": ["Our DFT code, r²SCAN+rVV10 single point with density of states (10 atoms, 4×4×4 k-mesh, 9×9×9 k-mesh for the density of states, spin-polarised): 26 s on 16 vCPUs (Intel Xeon)."]}}